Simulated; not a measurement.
{"reaction": "TaHCp2 + H2S → TaH2Cp2(SH)", "what": "Oxidative addition in the gas: the metal inserts into the S–H bond of H2S.", "abbreviations": {"Cp": "cyclopentadienyl, C5H5"}, "about": "One reaction of two uncharged molecules in the gas. The first is a precursor for atomic layer or chemical vapour deposition, a fragment of one or the product of its earlier exchanges, and the other a co-reactant, etchant, by-product or radical that it may meet. Such reactions run where doses overlap, and are only analogues of those on a surface. The reaction was listed by rule, so the same pair may react faster in another way, and its molecules may never have been made. Each is taken as a monomer, though some, such as BH3 and many of Al's, dimerise. Formulas show which atoms are joined, and no multiple bonds.", "method": {"program": "PySCF 2.15.1, in Gaussian basis sets with density fitting. Elements beyond Kr have scalar-relativistic core potentials, and lighter ones no relativity.", "search": "The learned potential OrbMol-v2 searched each molecule's shapes, conformers and spins. It sought the path from random guesses with the bonds half made, and by drawing the free molecules together, and followed each saddle down on both sides. Isomers of one complex are taken to interconvert freely.", "structures": "The lowest few forms of each molecule and the lowest path's saddles were relaxed in ωB97X-D3(BJ), in def2-TZVP with def2-SVP on C and H. So were that path's intermediates, and the reactants' complex and the deepest one where the potential binds them by over 34 kJ/mol, in one whole spin. That functional also gave the harmonic vibrations (by finite differences), the dipoles, the Mayer bond orders and the Hirshfeld charges, whose free atoms are spherical, spin-restricted Hartree–Fock ones.", "energies": "Single points on those structures in def2-TZVPD, with no counterpoise correction. ωB97M-V is the main method, and each molecule has the spin that is lowest in it. Open shells are unrestricted, and so is a singlet saddle, pair's complex or molecule with a partly filled d shell, where ωB97X-D3(BJ) finds that lower. Those states were tested for stability only in that functional, from which the others start. The d⁰ molecules of Cr, Ru and Os were tested too, unless a doubt says otherwise, but are taken as open shells only where all four functionals prefer that by 8 kJ/mol or more, since exact exchange favours it. Other singlet molecules are restricted and untested. r²SCAN has no exact exchange, and usually puts barriers too low. Spin–orbit coupling is left out, but for the levels of free O, OH and halogen atoms, which are from separate first-order PBE0 runs in our DFT code.", "thermal_terms": "Ideal gases at 1 bar, of rigid rotors with unscaled harmonic vibrations, each in one conformer. The entropy of modes under about 100 cm⁻¹ is damped by Grimme's formula. All the methods share these terms.", "rates": "Transition-state theory from the free reactants over each saddle, with Eckart's tunnelling. That is in series with their meeting, as hard spheres 5 Å across, and with the products' parting, by detailed balance with such a meeting (or for a single product, with its falling apart at kT/h). They're forward rates, in the limit of high pressure, with any complex in a steady state. An error of 10 kJ/mol changes one eightfold at 300 °C. The shared entropies' error can be tenfold too, and isn't in the spread."}, "known_errors": ["Against measurements on small molecules, ωB97M-V missed three of our five marks. Its reaction enthalpies are off by 7 kJ/mol on average (8%) in 27 cases with no transition metal, which passed, and by 20 (24%) in 14 with one, which missed. Its 16 rates of abstraction are off threefold on average, which passed. Its 12 other rates are off twentyfold, and their changes between like cases by 106%, which missed. The worst are its only two of transition metals: Ti(NMe2)4 with NH3 is ten million times too slow, for no known reason, and Fe(CO)4 with H2, which changes spin, 20,000 times too fast. Its 20 activation energies are off by 7 kJ/mol (42%), which missed. In that order CCSD(T), which lacks that Ti case, is off by 6%, 16%, elevenfold, eightfold and 21%. Four more cases have no calculated rate. Nearly all the rates are of silanes and germanes, and none is of Mo, W, Ru, Rh or Ir, nor of an exchange between centres, a silylation, an addition to an oxo or a transfer of O.", "In 47 random cases with a rate, most of them small, a separate search from other random starts gave one over ten times higher in 1 (2%), by 300,000 times, and over ten times lower in 2.", "DFT refines only the potential's lowest saddle for a stage, unless that fails. "], "molecules": {"TaHCp2": {"spin": "triplet", "other_spins_over_it_kJ_mol": {"singlet, as one determinant that mixes spins (⟨S²⟩ is 1.00 in ωB97M-V), so the pure spin's gap can be twice this": {"ωB97M-V": 24.5, "PW6B95-D3(BJ)": 23.0, "PBE0-D3(BJ)": 22.8, "r²SCAN-D4": 19.1}}, "charges_e": ["Ta +0.24"], "dipole_D": 1.9, "symmetry_number": 2}, "H2S": {"spin": "singlet", "reacting_bonds": ["S–H 1.34 Å, order 0.99"], "charges_e": ["S -0.13"], "dipole_D": 1.16, "symmetry_number": 2}, "TaH2Cp2(SH)": {"spin": "singlet", "reacting_bonds": ["Ta–S 2.50 Å, order 1.07", "Ta–H 1.75 Å, order 0.85"], "charges_e": ["Ta +0.33"], "dipole_D": 5.26, "symmetry_number": 1}}, "the_parted_bond_in_the_product": "S–H 2.34 Å, order 0.02", "reaction_enthalpy_at_298_K_kJ_mol": {"ωB97M-V": -162.5, "PW6B95-D3(BJ)": -176.5, "PBE0-D3(BJ)": -169.1, "r²SCAN-D4": -166.2, "range": "14.0 kJ/mol, 8% of their mean size", "signs": "agree"}, "of_which_zero_point_kJ_mol": 18.4, "reaction_entropy_at_298_K_J_mol_K": -178.0, "ωB97M-V_reaction_free_energy_at_1_bar_kJ_mol": {"100 °C": -96.1, "200 °C": -78.2, "300 °C": -60.3, "400 °C": -42.6}, "paths": [{"whole_spin": "singlet", "tries": 100, "path": "The lowest found. A lower one may exist.", "stages": [{"no_barrier": "On the potential the free reactants can fall together into the product with no barrier. ωB97X-D3(BJ) single points at 24 places on that approach, from +30 to -201 kJ/mol over those molecules in their lowest spins, show none over 4 kJ/mol, though one between two of them wouldn't show, and that functional and basis tend to bind more than ωB97M-V does."}]}, {"whole_spin": "triplet", "tries": 160, "path": "The lowest found, which DFT didn't confirm whole, so it has no rate. A lower one may exist.", "stages": [{"no_saddle_in_DFT": "The potential has one between the reactants' complex and the product. DFT converged one from it, but its descents didn't reach those minima.", "electronic_energy_of_the_potentials_saddle_over_the_free_reactants_kJ_mol": {"ωB97M-V": 154.3, "PW6B95-D3(BJ)": 126.7, "PBE0-D3(BJ)": 132.1, "r²SCAN-D4": 124.6, "range": "29.7 kJ/mol, 22% of their mean size", "signs": "agree"}}]}], "rates": {"whole_spin": "singlet", "no_saddle": "The methods enter only by the reaction's free energy, so their agreement says nothing of the rate's error.", "°C": [100, 200, 300, 400], "log10_rate_constant_cm3_per_molecule_and_s": {"hard spheres": [-9.4, -9.3, -9.3, -9.3]}, "ωB97M-V_log10_chance_per_collision": [0.0, 0.0, 0.0, 0.0], "ωB97M-V_limited_at_300_°C_by": "the reactants' meeting, so this is only a ceiling, and the need to line up can make the real rate far lower"}, "doubts": ["A single product has to lose its energy in collisions, so at a reactor's low pressure the rate can be far lower, or the product may fall apart in another way.", "An open 5d shell has strong spin–orbit coupling, which is left out, and can move these energies by tens of kJ/mol.", "Some of these results are doubtful; see the notes after them."], "notes_on_the_results": {"doubts": ["The rate is the singlet path's, which the reactants in their lowest spins can reach only by a change of spin. That crossing wasn't calculated, and can make it far slower."]}, "run_times": ["search over shapes, conformers and spins, with the learned potential OrbMol-v2, 2 runs (3 to 22 atoms): 6 to 265 s each on 4 vCPUs (AMD EPYC, Intel Xeon).", "ωB97X-D3(BJ) relaxations and vibrations, and single points in four functionals, in PySCF, 2 runs (22 to 25 atoms): 3,525 to 4,456 s each on 8 vCPUs (AMD EPYC).", "ωB97X-D3(BJ) relaxations and vibrations, and single points in four functionals, in PySCF (3 atoms): 7 s on 4 vCPUs (Intel Xeon).", "search over shapes, conformers and spins, with the learned potential OrbMol-v2 (25 atoms): 210 s on 16 vCPUs (AMD EPYC).", "search for a reaction's path, with the learned potential OrbMol-v2, 3 runs (25 atoms): 1,427 to 1,516 s each on 16 vCPUs (AMD EPYC).", "ωB97X-D3(BJ) single points along a path, in PySCF (25 atoms): 3,140 s on 8 vCPUs (AMD EPYC).", "ωB97X-D3(BJ) saddle search and vibrations, and single points in four functionals, in PySCF (25 atoms): 45,646 s on 8 vCPUs (AMD EPYC)."]}